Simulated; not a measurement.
{"material": "Fm-3m ThN(100) on Pmc2₁ ScAlN₂(010) [wurtzite (10-10)]", "family": "metals on semiconductors and insulators", "design": {"substrate": "ScAlN2", "film": "ThN", "fit": 1}, "method": "One abrupt interface between two stoichiometric slabs in vacuum, at 0 K, with the film strained to the substrate. Indices are on the axes of each space group's standard setting. Each crystal was relaxed beforehand in r²SCAN+rVV10 in VASP. The learned potential PET-MAD ranked its faces and endings, and with D3 chose the arrangement, and but for magnetic metals and some other magnets set the film's thinning and inner displacements and each slab's far face, which DFT holds as they are. r²SCAN+rVV10 in our DFT code (PAW, 480 eV, dipole correction) relaxed up to 6 Å on each side of the interface, and the same atoms of each slab alone, for up to three pairs of endings. The values are those of the pair with the highest work of separation less the cost of its two cuts, which is the potential's less what the bare slabs gain in DFT. Band edges are those of the unstrained bulk crystals in HSE06, plus any spin–orbit shift from r²SCAN in VASP, lined up by the atoms' potentials in each slab's middle, and followed to the interface along any field there.", "check_against_measurements": {"summary": "The barriers were compared with published measurements on 249 pairs, whatever face was measured and with a pair's two barriers related by its measured gap, and were 0.45 eV off for electrons and 0.53 for holes (root mean square), with the largest misses on wide gaps. Their differences between two substrates under one metal beat predicting none, though for electrons only narrowly without the gaps of over 5 eV, but those between two metals on one substrate didn't: they were 0.44 eV off against 0.38, though 70% of those measured at 0.2 eV or more had the right sign. The works were compared with those of 62 pairs, mostly from liquid drops on ceramics or glass and then raised by 28% (the median by which the solid metals' calculated surface energies exceed their liquids' measured surface tensions), and were 0.76 J/m² too high on average, most of all on nitrides, SiC and diamond, and their differences were worse than predicting none (1.04 against 0.54 J/m²). The dipole is unchecked. Where two metals' barriers were calculated to differ by 0.65 eV or more, the measured difference was typically a third of that, so a ranking of metals is the calculation's, and may not hold in real contacts. The 25 electron barriers that were calculated at 0.6 eV or less, with 1.5 eV or more for holes, were 0.5 eV too low on average. About a fifth of the library was added after this comparison: most of its magnets, ordered alloys and semimetals, every crystal of over 24 atoms, and those with Pr, Nd or a noble gas. Eleven electron barriers with those metals, seven of them Cr's, were then 0.77 eV off, or 0.43 without Cr on BN, which was 2.2 eV too low. Three more were stopped unfinished.", "properties": {"electron barrier": {"bar": "missed, with an error in a change of substrate of 0.63 eV, against a bar of 0.40 and 1.31 for predicting no change", "least_change_taken_as_resolved": "0.65 eV"}, "hole barrier": {"bar": "missed, with an error in a change of substrate of 0.80 eV, against a bar of 0.40 and 1.71 for predicting no change", "least_change_taken_as_resolved": "0.8 eV"}}, "failed": {"a barrier's change between two metals on one substrate": "an error of 0.44 eV, against a bar of 0.40 and 0.38 for predicting no change", "work of separation": "an error in a change of 1.04 J/m², against a bar of 0.45 and 0.54 for predicting no change"}}, "known_limit": "Against measurements of liquid metals on crystals with a gap, this method's works of separation did worse than predicting no change. They are those of ideal, clean faces, and can be many times the measured ones, above all on diamond, SiC and nitrides.", "warnings": ["Under this face, ScAlN₂'s ordered cell has planes with unlike shares of Sc and Al, where a random alloy's are alike. So its bare levels and the values belong to this ordering and ending, and needn't be the alloy's.", "ScAlN₂ is a small ordered cell, which stands for a crystal whose mixed atoms are usually disordered. Its gap and band edges may differ from a random one's by a few tenths of an eV.", "Nothing tests how far the two crystals would react in time, or whether this interface could be grown. Other faces, endings or oxygen contents can give very different values."], "substrate": {"formula": "ScAlN2", "space_group": "Pmc2_1", "lattice_lengths_A": [3.322, 5.916, 4.934], "face": "(010)", "cells_in_the_ending": 1, "outer_planes_before_relaxing": "ScN, AlN at 1.0 Å, AlN at 2.8 Å", "on_the_relaxed_bare_face": "each element's outermost atom lies at a depth of 0.0 Å for Sc, 0.0 Å for N and 0.9 Å for Al", "hse06_gap_eV": 4.21, "r2scan_rvv10_gap_without_spin_orbit_coupling_eV": 3.37, "spin_orbit_coupling_included": false, "bare_ionisation_energy_eV": 4.51, "bare_electron_affinity_eV": 0.3}, "film": {"formula": "ThN", "space_group": "Fm-3m", "lattice_lengths_A": [5.16, 5.16, 5.16], "face": "(100)", "cells_in_the_ending": 1, "outer_planes_before_relaxing": "ThN, ThN at 2.6 Å", "on_the_relaxed_bare_face": "each element's outermost atom lies at a depth of 0.0 Å for N and 0.0 Å for Th", "note": "The lattice lengths are the unstrained crystal's, and the bare levels the strained film's.", "bare_work_function_eV": 2.33}, "fit": "6 cells of ThN(100) on 5 of ScAlN₂(010), with [01-3] along [201], in 81.9 Å² and 220 atoms; the film is strained by +1.8% and +0.8% in the plane and −0.7% along its normal", "values": {"electron_barrier_eV": 1.45, "hole_barrier_eV": 2.76, "work_of_separation_J_per_m2": 1.65, "shortest_distance_across_A": 2.26, "interface_dipole_eV": 0.58}, "standard_errors": {}, "definitions": {"electron_barrier_eV": "The substrate's conduction edge less the Fermi level.", "hole_barrier_eV": "The Fermi level less the substrate's valence edge.", "work_of_separation_J_per_m2": "The energy to part the interface into two relaxed slabs, with the film still strained.", "shortest_distance_across_A": "The shortest distance between an atom of the substrate and one of the film.", "interface_dipole_eV": "How far joining raises the film's levels against the substrate's, from where a common vacuum level puts them."}, "search": ["the learned potential PET-MAD, with D3's dispersion, relaxed 32 placings, and has a work of separation of 1.73 J/m² for this one", "ScAlN₂ ends, before relaxing and in one cell of its face, in ScN, AlN at 1.0 Å, AlN at 2.8 Å", "ThN ends, before relaxing and in one cell of its face, in ThN, ThN at 2.6 Å", "ScAlN₂'s indices are on its ordered cell's axes, and its (010) is the (10-10) face of its parent wurtzite"], "other_endings": [], "bonding": "shortest distance across 2.26 Å (N–Sc, the film's atom first); contacts within 1.17 times their covalent radii and 0.7 Å of both atoms' shortest: N–Sc 4.9 per nm² at 2.26–2.40 Å, Th–N 7.3 per nm² at 2.42–3.13 Å, Th–Sc 1.2 per nm² at 2.95 Å, Th–Al 2.4 per nm² at 3.40–3.41 Å", "structure": {"cell_A": [[-6.643, 4.934, 0.0], [-3.322, -9.868, 0.0], [0.0, 0.0, 48.0]], "symbols": "Sc N Al N N Al N Sc Sc N Al N N Al N Sc Sc N Al N N Al N Sc Sc N Al N N Al N Sc Sc N Al N N Al N Sc Sc N Al N N Al N Sc Sc N Al N N Al N Sc Sc N Al N N Al N Sc Sc N Al N N Al N Sc Sc N Al N N Al N Sc Sc N Al N N Al N Sc Sc N Al N N Al N Sc Sc N Al N N Al N Sc Sc N Al N N Al N Sc Sc N Al N N Al N Sc Sc N Al N N Al N Sc Sc N Al N N Al N Sc Sc N Al N N Al N Sc Sc N Al N N Al N Sc Sc N Al N N Al N Sc Th N Th N Th N Th N Th N Th N Th N Th N Th N Th N Th N Th N Th N Th N Th N Th N Th N Th N Th N Th N Th N Th N Th N Th N Th N Th N Th N Th N Th N Th N", "substrate_atoms": 160, "positions_from_the_learned_potential_A": [[-6.65, -4.96, 7.05], [-6.65, -2.07, 7.07], [-4.99, -2.5, 7.91], [-4.99, -4.42, 8.05], [-4.99, -1.96, 9.72], [-4.99, -0.09, 9.84], [-6.65, -4.63, 10.75], [-6.65, -2.46, 10.8], [-6.64, -4.93, 12.87], [-6.64, -2.16, 12.91], [-4.98, -2.56, 13.84], [-4.98, -4.44, 13.96], [-4.98, -1.97, 15.61], [-4.98, -0.09, 15.73], [-6.64, -4.63, 16.66], [-6.64, -2.46, 16.71], [-6.64, -4.93, 18.78], [-6.64, -2.16, 18.83], [-4.98, -2.56, 19.76], [-4.98, -4.44, 19.87], [-4.98, -1.97, 21.53], [-4.98, -0.09, 21.65], [-6.64, -4.63, 22.57], [-6.64, -2.46, 22.62], [-6.64, -4.96, 24.64], [-6.64, -2.11, 24.72], [-4.99, -2.51, 25.62], [-4.99, -4.38, 25.69], [-5.06, -1.99, 27.44], [-4.98, -0.11, 27.57], [-6.63, -4.73, 28.46], [-6.77, -2.6, 28.48], [-6.65, -0.03, 7.05], [-6.65, 2.86, 7.07], [-4.99, 2.43, 7.91], [-4.99, 0.51, 8.05], [-4.99, 2.97, 9.72], [-8.31, -5.02, 9.84], [-6.65, 0.31, 10.75], [-6.65, 2.47, 10.8], [-6.64, 0.0, 12.87], [-6.64, 2.77, 12.91], [-4.98, 2.38, 13.84], [-4.98, 0.5, 13.96], [-4.98, 2.96, 15.61], [-8.3, -5.03, 15.73], [-6.64, 0.31, 16.66], [-6.64, 2.47, 16.71], [-6.64, 0.0, 18.78], [-6.64, 2.77, 18.83], [-4.98, 2.38, 19.76], [-4.98, 0.5, 19.87], [-4.98, 2.96, 21.53], [-8.3, -5.03, 21.65], [-6.64, 0.31, 22.57], [-6.64, 2.47, 22.62], [-6.66, 0.04, 24.69], [-6.64, 2.76, 24.79], [-4.97, 2.35, 25.66], [-4.99, 0.48, 25.81], [-4.94, 2.94, 27.46], [-8.3, -5.05, 27.45], [-6.68, 0.15, 28.56], [-6.51, 2.24, 28.55], [-3.33, -4.96, 7.05], [-3.33, -2.07, 7.07], [-1.67, -2.5, 7.91], [-1.67, -4.42, 8.05], [-1.67, -1.96, 9.72], [-1.67, -0.09, 9.84], [-3.33, -4.63, 10.75], [-3.33, -2.46, 10.8], [-3.32, -4.93, 12.87], [-3.32, -2.16, 12.91], [-1.66, -2.56, 13.84], [-1.66, -4.44, 13.96], [-1.66, -1.97, 15.61], [-1.66, -0.09, 15.73], [-3.32, -4.63, 16.66], [-3.32, -2.46, 16.71], [-3.32, -4.93, 18.78], [-3.32, -2.16, 18.83], [-1.66, -2.56, 19.76], [-1.66, -4.44, 19.87], [-1.66, -1.97, 21.53], [-1.66, -0.09, 21.65], [-3.32, -4.63, 22.57], [-3.32, -2.46, 22.62], [-3.31, -4.92, 24.66], [-3.3, -2.12, 24.78], [-1.66, -2.53, 25.72], [-1.68, -4.4, 25.82], [-1.61, -1.99, 27.6], [-1.61, -0.1, 27.63], [-3.45, -4.5, 28.5], [-3.42, -2.33, 28.53], [-3.33, -0.03, 7.05], [-6.65, -7.01, 7.07], [-4.99, -7.44, 7.91], [-1.67, 0.51, 8.05], [-4.99, -6.9, 9.72], [-4.99, -5.02, 9.84], [-3.33, 0.31, 10.75], [-6.65, -7.4, 10.8], [-3.32, 0.0, 12.87], [-6.64, -7.09, 12.91], [-4.98, -7.49, 13.84], [-1.66, 0.5, 13.96], [-4.98, -6.9, 15.61], [-4.98, -5.03, 15.73], [-3.32, 0.31, 16.66], [-6.64, -7.4, 16.71], [-3.32, 0.0, 18.78], [-6.64, -7.09, 18.83], [-4.98, -7.49, 19.76], [-1.66, 0.5, 19.87], [-4.98, -6.9, 21.53], [-4.98, -5.03, 21.65], [-3.32, 0.31, 22.57], [-6.64, -7.4, 22.62], [-3.31, 0.01, 24.69], [-6.65, -7.13, 24.74], [-4.99, -7.52, 25.59], [-1.63, 0.47, 25.84], [-4.97, -6.82, 27.31], [-4.96, -4.94, 27.43], [-3.3, 0.37, 28.53], [-6.51, -7.03, 28.54], [-6.65, 4.9, 7.05], [-3.33, -7.01, 7.07], [-8.31, -2.5, 7.91], [-8.31, -4.42, 8.05], [-8.31, -1.96, 9.72], [-8.31, -0.09, 9.84], [-3.33, -9.56, 10.75], [-3.33, -7.4, 10.8], [-3.32, -9.86, 12.87], [-3.32, -7.09, 12.91], [-8.3, -2.56, 13.84], [-8.3, -4.44, 13.96], [-8.3, -1.97, 15.61], [-8.3, -0.09, 15.73], [-3.32, -9.56, 16.66], [-3.32, -7.4, 16.71], [-3.32, -9.86, 18.78], [-3.32, -7.09, 18.83], [-8.3, -2.56, 19.76], [-8.3, -4.44, 19.87], [-8.3, -1.97, 21.53], [-8.3, -0.09, 21.65], [-3.32, -9.56, 22.57], [-3.32, -7.4, 22.62], [-6.64, 4.91, 24.67], [-3.32, -7.09, 24.74], [-8.29, -2.54, 25.57], [-8.29, -4.42, 25.73], [-8.31, -1.94, 27.35], [-1.74, -4.98, 27.59], [-9.82, -4.6, 28.51], [-3.32, -7.48, 28.21], [-3.37, -7.31, 40.95], [-5.86, -6.48, 40.89], [-5.86, -6.48, 38.46], [-3.37, -7.3, 38.6], [-3.38, -7.3, 35.98], [-5.87, -6.48, 35.98], [-5.96, -6.48, 33.42], [-3.38, -7.29, 33.49], [-3.35, -7.32, 31.21], [-5.83, -6.78, 30.78], [-1.71, -2.38, 40.95], [-4.2, -1.54, 40.89], [-4.2, -1.55, 38.46], [-1.71, -2.37, 38.6], [-1.71, -2.37, 35.98], [-4.21, -1.55, 35.98], [-4.27, -1.6, 33.45], [-1.71, -2.36, 33.51], [-1.68, -2.42, 31.22], [-4.0, -1.94, 30.76], [-3.37, 0.91, 40.95], [-5.86, 1.75, 40.89], [-5.86, 1.74, 38.46], [-3.37, 0.92, 38.6], [-3.38, 0.92, 35.98], [-5.87, 1.74, 35.98], [-5.79, 1.78, 33.45], [-3.4, 0.91, 33.42], [-3.27, 0.69, 30.87], [-5.97, 2.2, 30.74], [-8.35, -5.67, 40.95], [-0.88, 0.1, 40.89], [-0.88, 0.09, 38.46], [-8.35, -5.66, 38.6], [-8.36, -5.66, 35.98], [-0.88, 0.1, 35.98], [-0.87, 0.1, 33.59], [-8.35, -5.61, 33.29], [-8.56, -5.38, 30.74], [-0.98, 0.02, 31.25], [-5.03, -4.02, 40.95], [-7.52, -3.19, 40.89], [-7.52, -3.2, 38.46], [-5.03, -4.01, 38.6], [-5.04, -4.01, 35.98], [-7.53, -3.19, 35.98], [-7.43, -3.21, 33.43], [-5.04, -4.06, 33.3], [-4.85, -4.3, 30.72], [-7.5, -2.85, 30.77], [-6.69, -0.73, 40.95], [-2.54, -4.83, 40.89], [-2.54, -4.84, 38.46], [-6.69, -0.72, 38.6], [-6.7, -0.72, 35.98], [-2.54, -4.83, 35.98], [-2.56, -4.84, 33.6], [-6.67, -0.72, 33.44], [-6.8, -0.55, 30.93], [-2.49, -4.93, 31.27]], "relaxed_positions_A": [[-6.65, -4.96, 7.05], [-6.65, -2.07, 7.07], [-4.99, -2.5, 7.91], [-4.99, -4.42, 8.05], [-4.99, -1.96, 9.72], [-4.99, -0.09, 9.84], [-6.65, -4.63, 10.75], [-6.65, -2.46, 10.8], [-6.64, -4.93, 12.87], [-6.64, -2.16, 12.91], [-4.98, -2.56, 13.84], [-4.98, -4.44, 13.96], [-4.98, -1.97, 15.61], [-4.98, -0.09, 15.73], [-6.64, -4.63, 16.66], [-6.64, -2.46, 16.71], [-6.64, -4.93, 18.78], [-6.64, -2.16, 18.83], [-4.98, -2.56, 19.76], [-4.98, -4.44, 19.87], [-4.98, -1.97, 21.53], [-4.98, -0.09, 21.65], [-6.64, -4.63, 22.57], [-6.64, -2.46, 22.62], [-6.65, -4.97, 24.66], [-6.65, -2.11, 24.71], [-5.0, -2.52, 25.64], [-5.0, -4.39, 25.68], [-5.06, -2.01, 27.44], [-4.98, -0.13, 27.59], [-6.63, -4.74, 28.44], [-6.78, -2.63, 28.53], [-6.65, -0.03, 7.05], [-6.65, 2.86, 7.07], [-4.99, 2.43, 7.91], [-4.99, 0.51, 8.05], [-4.99, 2.97, 9.72], [-8.31, -5.02, 9.84], [-6.65, 0.31, 10.75], [-6.65, 2.47, 10.8], [-6.64, 0.0, 12.87], [-6.64, 2.77, 12.91], [-4.98, 2.38, 13.84], [-4.98, 0.5, 13.96], [-4.98, 2.96, 15.61], [-8.3, -5.03, 15.73], [-6.64, 0.31, 16.66], [-6.64, 2.47, 16.71], [-6.64, 0.0, 18.78], [-6.64, 2.77, 18.83], [-4.98, 2.38, 19.76], [-4.98, 0.5, 19.87], [-4.98, 2.96, 21.53], [-8.3, -5.03, 21.65], [-6.64, 0.31, 22.57], [-6.64, 2.47, 22.62], [-6.66, 0.04, 24.71], [-6.64, 2.76, 24.77], [-4.98, 2.35, 25.69], [-4.99, 0.47, 25.81], [-4.98, 2.96, 27.46], [-8.35, -5.02, 27.5], [-6.68, 0.15, 28.54], [-6.5, 2.23, 28.59], [-3.33, -4.96, 7.05], [-3.33, -2.07, 7.07], [-1.67, -2.5, 7.91], [-1.67, -4.42, 8.05], [-1.67, -1.96, 9.72], [-1.67, -0.09, 9.84], [-3.33, -4.63, 10.75], [-3.33, -2.46, 10.8], [-3.32, -4.93, 12.87], [-3.32, -2.16, 12.91], [-1.66, -2.56, 13.84], [-1.66, -4.44, 13.96], [-1.66, -1.97, 15.61], [-1.66, -0.09, 15.73], [-3.32, -4.63, 16.66], [-3.32, -2.46, 16.71], [-3.32, -4.93, 18.78], [-3.32, -2.16, 18.83], [-1.66, -2.56, 19.76], [-1.66, -4.44, 19.87], [-1.66, -1.97, 21.53], [-1.66, -0.09, 21.65], [-3.32, -4.63, 22.57], [-3.32, -2.46, 22.62], [-3.31, -4.91, 24.69], [-3.31, -2.13, 24.77], [-1.66, -2.52, 25.76], [-1.67, -4.39, 25.82], [-1.6, -1.98, 27.62], [-1.6, -0.07, 27.68], [-3.43, -4.54, 28.44], [-3.44, -2.37, 28.55], [-3.33, -0.03, 7.05], [-6.65, -7.01, 7.07], [-4.99, -7.44, 7.91], [-1.67, 0.51, 8.05], [-4.99, -6.9, 9.72], [-4.99, -5.02, 9.84], [-3.33, 0.31, 10.75], [-6.65, -7.4, 10.8], [-3.32, 0.0, 12.87], [-6.64, -7.09, 12.91], [-4.98, -7.49, 13.84], [-1.66, 0.5, 13.96], [-4.98, -6.9, 15.61], [-4.98, -5.03, 15.73], [-3.32, 0.31, 16.66], [-6.64, -7.4, 16.71], [-3.32, 0.0, 18.78], [-6.64, -7.09, 18.83], [-4.98, -7.49, 19.76], [-1.66, 0.5, 19.87], [-4.98, -6.9, 21.53], [-4.98, -5.03, 21.65], [-3.32, 0.31, 22.57], [-6.64, -7.4, 22.62], [-3.32, 0.01, 24.71], [-6.65, -7.13, 24.72], [-4.99, -7.54, 25.6], [-1.64, 0.45, 25.83], [-4.98, -6.84, 27.29], [-4.98, -4.95, 27.44], [-3.32, 0.39, 28.53], [-6.53, -7.09, 28.53], [-6.65, 4.9, 7.05], [-3.33, -7.01, 7.07], [-8.31, -2.5, 7.91], [-8.31, -4.42, 8.05], [-8.31, -1.96, 9.72], [-8.31, -0.09, 9.84], [-3.33, -9.56, 10.75], [-3.33, -7.4, 10.8], [-3.32, -9.86, 12.87], [-3.32, -7.09, 12.91], [-8.3, -2.56, 13.84], [-8.3, -4.44, 13.96], [-8.3, -1.97, 15.61], [-8.3, -0.09, 15.73], [-3.32, -9.56, 16.66], [-3.32, -7.4, 16.71], [-3.32, -9.86, 18.78], [-3.32, -7.09, 18.83], [-8.3, -2.56, 19.76], [-8.3, -4.44, 19.87], [-8.3, -1.97, 21.53], [-8.3, -0.09, 21.65], [-3.32, -9.56, 22.57], [-3.32, -7.4, 22.62], [-6.65, 4.91, 24.69], [-3.33, -7.09, 24.71], [-8.3, -2.56, 25.6], [-8.3, -4.44, 25.73], [-8.3, -1.94, 27.35], [-1.71, -4.99, 27.59], [-9.86, -4.47, 28.49], [-3.33, -7.31, 28.31], [-3.34, -7.4, 41.05], [-5.83, -6.57, 40.99], [-5.84, -6.58, 38.56], [-3.35, -7.39, 38.7], [-3.35, -7.39, 36.08], [-5.84, -6.57, 36.08], [-5.87, -6.57, 33.47], [-3.33, -7.34, 33.58], [-3.35, -7.5, 31.25], [-6.0, -6.85, 30.78], [-1.68, -2.47, 41.05], [-4.17, -1.63, 40.99], [-4.18, -1.64, 38.56], [-1.69, -2.46, 38.7], [-1.69, -2.46, 36.08], [-4.18, -1.64, 36.08], [-4.24, -1.64, 33.51], [-1.69, -2.42, 33.54], [-1.68, -2.47, 31.21], [-4.03, -2.02, 30.74], [-3.34, 0.82, 41.05], [-5.83, 1.66, 40.99], [-5.84, 1.65, 38.56], [-3.35, 0.83, 38.7], [-3.35, 0.83, 36.08], [-5.84, 1.65, 36.08], [-5.79, 1.65, 33.51], [-3.34, 0.84, 33.54], [-3.32, 0.68, 30.93], [-5.93, 2.1, 30.77], [-8.33, -5.76, 41.05], [-0.85, 0.01, 40.99], [-0.85, 0.0, 38.56], [-8.33, -5.75, 38.7], [-8.33, -5.75, 36.08], [-0.86, 0.01, 36.08], [-0.86, 0.03, 33.62], [-8.32, -5.79, 33.42], [-8.44, -5.51, 30.87], [-0.98, -0.13, 31.25], [-5.01, -4.11, 41.05], [-7.5, -3.28, 40.99], [-7.5, -3.29, 38.56], [-5.01, -4.1, 38.7], [-5.01, -4.1, 36.08], [-7.5, -3.28, 36.08], [-7.45, -3.29, 33.49], [-5.01, -4.08, 33.42], [-4.82, -4.38, 30.79], [-7.44, -2.93, 30.81], [-6.67, -0.82, 41.05], [-2.51, -4.92, 40.99], [-2.52, -4.93, 38.56], [-6.67, -0.81, 38.7], [-6.67, -0.81, 36.08], [-2.52, -4.93, 36.08], [-2.53, -4.94, 33.62], [-6.7, -0.86, 33.53], [-6.78, -0.63, 30.97], [-2.45, -4.95, 31.26]], "largest_force_eV_per_A": 0.024}, "run_times": ["structure search with the learned potential PET-MAD and D3 (220 atoms): 419 s on 16 vCPUs (AMD EPYC).", "r²SCAN+rVV10 potentials and edges of a bulk crystal in our DFT code (8 atoms): 4 s on 16 vCPUs (AMD EPYC).", "HSE06 band edges of a bulk crystal in our DFT code (8 atoms): 5 s on 16 vCPUs (AMD EPYC).", "r²SCAN+rVV10 relaxation of a slab in our DFT code, 3 runs (60 to 220 atoms): 287 to 3,926 s each on 16 vCPUs (AMD EPYC).", "r²SCAN+rVV10 single point of a slab in our DFT code (220 atoms): 1,580 s on 60 vCPUs (Intel Xeon).", "r²SCAN+rVV10 relaxation of a slab in our DFT code (160 atoms): 73 s on 16 vCPUs (AMD EPYC).", "r²SCAN+rVV10 single point of a slab in our DFT code (160 atoms): 184 s on 16 vCPUs (AMD EPYC).", "r²SCAN+rVV10 single point of a slab in our DFT code (60 atoms): 174 s on 16 vCPUs (AMD EPYC)."]}